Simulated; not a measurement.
{"series": "The slip by 1/3[-1 2 -1 0] on (1 0 -1 0) in wurtzite BeO, by normal strain", "what_changes": "the normal strain", "about": "These values are gathered from the members' own records, and the series may have further members that aren't given here. A pair of members is compared in the methods that have both. The methods disagree on it if two put it in opposite orders, each by more than any stated margin, and it's otherwise too close to tell if one is within that margin. Signs are counted likewise. A percentage is null where the mean size is within the margin. Agreement between methods doesn't show that they're right.", "quantities": [{"quantity": "the highest energy on the straight path, in mJ/m²", "methods_and_checks": [{"for": ["−3% of normal strain"], "about": "r²SCAN relaxed a member in the DFT code, with plane waves and PAW, and any other functional is a single point on that structure, scaled to its own volume but for HSE06 and TASK. The strain lies along the normal, with the plane's lattice held. Every functional's energy is at r²SCAN's constant normal stress, and counts the work done against that, which is most of the strain's effect, so their agreement on it says little. The energy of slip hasn't been checked against measurements. The effect of strain or of carriers hasn't been checked against measurements."}, {"for": ["none"], "about": "r²SCAN relaxed a member in the DFT code, with plane waves and PAW, and any other functional is a single point on that structure, scaled to its own volume but for HSE06 and TASK. The energy of slip hasn't been checked against measurements."}], "members": [{"member": "−3% of normal strain", "r2SCAN": 3127.0, "HSE06": 3157.0, "PBEsol": 2961.0, "LDA": 3108.0}, {"member": "none", "r2SCAN": 2681.0, "HSE06": 2704.0, "PBEsol": 2567.0, "LDA": 2733.0}], "agreement": {"margin": 5.0, "all methods": {"on_each_member's_sign": {"agree": 2, "disagree": 0}, "on_each_pair's_order": {"agree": 1, "disagree": 0}}, "HSE06 against r2SCAN": {"on_each_member's_sign": {"agree": 2, "disagree": 0}, "on_each_pair's_order": {"agree": 1, "disagree": 0}, "mean_difference": 26.5, "mean_absolute_difference_as_percent_of_the_mean_size": 0.9, "mean_absolute_difference_in_changes_between_members_as_percent_of_their_mean_size": 1.6}, "PBEsol against r2SCAN": {"on_each_member's_sign": {"agree": 2, "disagree": 0}, "on_each_pair's_order": {"agree": 1, "disagree": 0}, "mean_difference": -140.0, "mean_absolute_difference_as_percent_of_the_mean_size": 4.8, "mean_absolute_difference_in_changes_between_members_as_percent_of_their_mean_size": 11.7}, "LDA against r2SCAN": {"on_each_member's_sign": {"agree": 2, "disagree": 0}, "on_each_pair's_order": {"agree": 1, "disagree": 0}, "mean_difference": 16.5, "mean_absolute_difference_as_percent_of_the_mean_size": 1.2, "mean_absolute_difference_in_changes_between_members_as_percent_of_their_mean_size": 15.9}}}, {"quantity": "the highest energy on the path that relaxes sideways, in mJ/m²", "methods_and_checks": [{"for": ["−3% of normal strain"], "about": "r²SCAN relaxed a member in the DFT code, with plane waves and PAW, and any other functional is a single point on that structure, scaled to its own volume but for HSE06 and TASK. The strain lies along the normal, with the plane's lattice held. Every functional's energy is at r²SCAN's constant normal stress, and counts the work done against that, which is most of the strain's effect, so their agreement on it says little. The energy of slip hasn't been checked against measurements. The effect of strain or of carriers hasn't been checked against measurements."}, {"for": ["none"], "about": "r²SCAN relaxed a member in the DFT code, with plane waves and PAW, and any other functional is a single point on that structure, scaled to its own volume but for HSE06 and TASK. The energy of slip hasn't been checked against measurements."}], "members": [{"member": "−3% of normal strain", "r2SCAN": 3027.0, "HSE06": 3040.0, "PBEsol": 2912.0, "LDA": 3076.0}, {"member": "none", "r2SCAN": 2467.0, "HSE06": 2447.0, "PBEsol": 2432.0, "LDA": 2642.0}], "agreement": {"margin": 5.0, "all methods": {"on_each_member's_sign": {"agree": 2, "disagree": 0}, "on_each_pair's_order": {"agree": 1, "disagree": 0}}, "HSE06 against r2SCAN": {"on_each_member's_sign": {"agree": 2, "disagree": 0}, "on_each_pair's_order": {"agree": 1, "disagree": 0}, "mean_difference": -3.5, "mean_absolute_difference_as_percent_of_the_mean_size": 0.6, "mean_absolute_difference_in_changes_between_members_as_percent_of_their_mean_size": 5.9}, "PBEsol against r2SCAN": {"on_each_member's_sign": {"agree": 2, "disagree": 0}, "on_each_pair's_order": {"agree": 1, "disagree": 0}, "mean_difference": -75.0, "mean_absolute_difference_as_percent_of_the_mean_size": 2.7, "mean_absolute_difference_in_changes_between_members_as_percent_of_their_mean_size": 14.3}, "LDA against r2SCAN": {"on_each_member's_sign": {"agree": 2, "disagree": 0}, "on_each_pair's_order": {"agree": 1, "disagree": 0}, "mean_difference": 112.0, "mean_absolute_difference_as_percent_of_the_mean_size": 4.1, "mean_absolute_difference_in_changes_between_members_as_percent_of_their_mean_size": 22.5}}}]}